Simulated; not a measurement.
{"formula": "Ni2ZnIn2", "space_group": "P-3m1", "property": "plasma frequency and Fermi velocity", "method": {"name": "r²SCAN", "program": "The DFT code and BoltzTraP2 26.3.1", "known_error": "In our tests on 28 metals, its plasma frequencies missed the measured ones by 13% in the median and were mostly too high, most of all in the magnets Fe and FeSn, at 1.7 and 2.6 times the measured."}, "notes": ["BoltzTraP2 interpolated the bands from 306 irreducible k-points. The sums over the Fermi surface are at 300 K, without spin–orbit coupling. The plasma frequency is Drude's, unscreened. All electrons are taken to have one mean free path λ, which isn't calculated. Correlations that make electrons heavier are left out."], "structure": {"cell": {"a": 4.177, "c": 5.326}, "sites": [["Ni", "2d", "1/3", "2/3", 0.1347], ["Zn", "1a", 0, 0, 0], ["In", "2d", "1/3", "2/3", 0.6539]], "relaxed_in": "r²SCAN", "starting_structure": "a guess, made by putting other elements into a known structure and scaling its cell"}, "values": {"plasma_frequency_eV": 5.74, "rms_fermi_velocity_1e5_m_per_s": 7.33, "resistivity_times_mean_free_path_1e-16_ohm_m2": 11.0, "lowest_plasma_frequency_eV": 5.22, "highest_plasma_frequency_eV": 5.98, "resistivity_times_mean_free_path_along_best_axis_1e-16_ohm_m2": 10.1, "resistivity_times_mean_free_path_along_worst_axis_1e-16_ohm_m2": 13.4}, "ground_state": {"method": "r²SCAN", "program": "dft", "energy_above_hull_meV_per_atom": 20, "magnetic_order": "none"}, "notes_on_the_results": {"notes": ["The plasma frequency is 5.98 eV in the ab plane and 5.22 along c, with a root mean square of 5.74. On their own k-mesh, these sums have 0.38 states per eV and atom at the Fermi level.", "The resistivity times λ is 10.1 × 10⁻¹⁶ Ω m² in the ab plane and 13.4 along c, with a harmonic mean of 11.0."]}, "run_times": {"this_property": ["r²SCAN single point with band energies, 3 runs (5 atoms, 800 k-points): from 13 s (bands at 101 k-points) to 19 s (bands at 320 k-points) on 4 vCPUs (Intel Xeon), summing to 48 s.", "BoltzTraP2, band interpolation and Boltzmann transport, 2 runs (5 atoms, 4 bands): 8 s (306 irreducible k-points) and 9 s (101 irreducible k-points) on 4 vCPUs (AMD EPYC).", "Together these used 4.3 vCPU-minutes."]}}